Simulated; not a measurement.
{"series": "Adsorption of F on α-Al₂O₃(1-102)", "what_changes": "how the surface is ended", "about": "These values are gathered from the members' own records, and the series may have further members that aren't given here. A pair of members is compared in the methods that have both. The methods disagree on it if two put it in opposite orders, each by more than any stated margin, and it's otherwise too close to tell if one is within that margin. Signs are counted likewise. A percentage is null where the mean size is within the margin. Agreement between methods doesn't show that they're right.", "quantities": [{"quantity": "adsorption energy, in eV", "methods_and_checks": ["Plane-wave PAW DFT, with one adsorbate in a periodic slab's cell. A learned potential proposed the poses, r²SCAN+rVV10 relaxed the best, and the other functionals took its lowest structure, which they relaxed again on metals and left as it was elsewhere, so another form may be lower in them. Each value is for the lowest structure found in which the adsorbate stays whole, counted from the clean slab and the free adsorbate, and is negative for binding. A member that reacted in every start, or in effect in its lowest structure, is missing. Reactions weren't searched for and no barrier was calculated, so a member with no remark on a lower product may be only metastable too. Members can also differ in their cell, as each one's coverage shows, and unlike surfaces in their slab's thickness and in how fully they're ended."], "members": [{"member": "bare α-Al₂O₃(1-102)", "note": "0.8 per nm²; F bonded to the surface's Al at 1.67 Å; its class is unchecked against measurements; its own record has a doubt", "r²SCAN+rVV10": -2.92, "rev-vdW-DF2": -3.24, "RPBE-D3": -2.99, "HSE06-D3": -2.33}, {"member": "fluorinated α-Al₂O₃(1-102), with 8.2 terminal F and 8.2 bridging F per nm²", "note": "0.8 per nm²; F bonded to the surface's Al at 1.63 Å, with 3 Al–F bonds of the slab opened, reaching below the outermost atoms; counted from another form of the clean slab, 0.41 eV below its first in r²SCAN+rVV10; counted from a metastable form of the clean slab; its class is unchecked against measurements; its own record has a doubt", "r²SCAN+rVV10": -2.39, "rev-vdW-DF2": -2.71, "RPBE-D3": -2.6, "HSE06-D3": -2.0}, {"member": "hydroxylated α-Al₂O₃(1-102), with 4.1 terminal OH and 4.1 bridging OH per nm²", "note": "0.8 per nm²; F bonded to the surface's Al at 1.73 Å, hydrogen-bonded, with 1 Al–O and 1 O–H bonds of the slab opened; counted from a metastable form of the clean slab; its class is unchecked against measurements", "r²SCAN+rVV10": -3.34, "rev-vdW-DF2": -3.42, "RPBE-D3": -3.12, "HSE06-D3": -2.96, "ωB97M-V": -2.91}], "agreement": {"margin": 0.05, "all methods": {"on_each_member's_sign": {"agree": 3, "disagree": 0}, "on_each_pair's_order": {"agree": 3, "disagree": 0}}, "rev-vdW-DF2 against r²SCAN+rVV10": {"on_each_member's_sign": {"agree": 3, "disagree": 0}, "on_each_pair's_order": {"agree": 3, "disagree": 0}, "mean_difference": -0.24, "mean_absolute_difference_as_percent_of_the_mean_size": 8.3, "mean_absolute_difference_in_changes_between_members_as_percent_of_their_mean_size": 25.3}, "RPBE-D3 against r²SCAN+rVV10": {"on_each_member's_sign": {"agree": 3, "disagree": 0}, "on_each_pair's_order": {"agree": 3, "disagree": 0}, "mean_difference": -0.02, "mean_absolute_difference_as_percent_of_the_mean_size": 5.8, "mean_absolute_difference_in_changes_between_members_as_percent_of_their_mean_size": 45.3}, "HSE06-D3 against r²SCAN+rVV10": {"on_each_member's_sign": {"agree": 3, "disagree": 0}, "on_each_pair's_order": {"agree": 3, "disagree": 0}, "mean_difference": 0.453, "mean_absolute_difference_as_percent_of_the_mean_size": 15.7, "mean_absolute_difference_in_changes_between_members_as_percent_of_their_mean_size": 22.1}}}]}